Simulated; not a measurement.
{"material": "Im-3m Ta(110) on Cm InGa₃N₄(010) [wurtzite (11-20)]", "family": "metals on semiconductors and insulators", "design": {"substrate": "InGa3N4", "film": "Ta", "fit": 1}, "method": "One abrupt interface between two stoichiometric slabs in vacuum, at 0 K, with the film strained to the substrate. Indices are on the axes of each space group's standard setting. Each crystal was relaxed beforehand in r²SCAN+rVV10 in VASP. The learned potential PET-MAD ranked its faces and endings, and with D3 chose the arrangement, and but for magnetic metals and some other magnets set the film's thinning and inner displacements and each slab's far face, which DFT holds as they are. r²SCAN+rVV10 in our DFT code (PAW, 480 eV, dipole correction) relaxed up to 6 Å on each side of the interface, and the same atoms of each slab alone, for up to three pairs of endings. The values are those of the pair with the highest work of separation less the cost of its two cuts, which is the potential's less what the bare slabs gain in DFT. Band edges are those of the unstrained bulk crystals in HSE06, plus any spin–orbit shift from r²SCAN in VASP, lined up by the atoms' potentials in each slab's middle, and followed to the interface along any field there.", "check_against_measurements": {"summary": "The barriers were compared with published measurements on 249 pairs, whatever face was measured and with a pair's two barriers related by its measured gap, and were 0.45 eV off for electrons and 0.53 for holes (root mean square), with the largest misses on wide gaps. Their differences between two substrates under one metal beat predicting none, though for electrons only narrowly without the gaps of over 5 eV, but those between two metals on one substrate didn't: they were 0.44 eV off against 0.38, though 70% of those measured at 0.2 eV or more had the right sign. The works were compared with those of 62 pairs, mostly from liquid drops on ceramics or glass and then raised by 28% (the median by which the solid metals' calculated surface energies exceed their liquids' measured surface tensions), and were 0.76 J/m² too high on average, most of all on nitrides, SiC and diamond, and their differences were worse than predicting none (1.04 against 0.54 J/m²). The dipole is unchecked. Where two metals' barriers were calculated to differ by 0.65 eV or more, the measured difference was typically a third of that, so a ranking of metals is the calculation's, and may not hold in real contacts. The 25 electron barriers that were calculated at 0.6 eV or less, with 1.5 eV or more for holes, were 0.5 eV too low on average. About a fifth of the library was added after this comparison: most of its magnets, ordered alloys and semimetals, every crystal of over 24 atoms, and those with Pr, Nd or a noble gas. Eleven electron barriers with those metals, seven of them Cr's, were then 0.77 eV off, or 0.43 without Cr on BN, which was 2.2 eV too low. Three more were stopped unfinished.", "properties": {"electron barrier": {"bar": "missed, with an error in a change of substrate of 0.63 eV, against a bar of 0.40 and 1.31 for predicting no change", "least_change_taken_as_resolved": "0.65 eV"}, "hole barrier": {"bar": "missed, with an error in a change of substrate of 0.80 eV, against a bar of 0.40 and 1.71 for predicting no change", "least_change_taken_as_resolved": "0.8 eV"}}, "failed": {"a barrier's change between two metals on one substrate": "an error of 0.44 eV, against a bar of 0.40 and 0.38 for predicting no change", "work of separation": "an error in a change of 1.04 J/m², against a bar of 0.45 and 0.54 for predicting no change"}}, "known_limit": "Against measurements of liquid metals on crystals with a gap, this method's works of separation did worse than predicting no change. They are those of ideal, clean faces, and can be many times the measured ones, above all on diamond, SiC and nitrides. Our DFT code often warns that a k-mesh, which is shifted off Γ, lacks the crystal's symmetry. For 107 bulk crystals with that warning, the HSE06 gaps were within 0.1 eV of VASP's. Its effect on the slabs is untested.", "warnings": ["InGa₃N₄ is a small ordered cell, which stands for a crystal whose mixed atoms are usually disordered. Its gap and band edges may differ from a random one's by a few tenths of an eV.", "Nothing tests how far the two crystals would react in time, or whether this interface could be grown. Other faces, endings or oxygen contents can give very different values."], "caution": "Some of these results are doubtful; see the notes after them.", "substrate": {"formula": "InGa3N4", "space_group": "Cm", "lattice_lengths_A": [12.058, 3.263, 5.677], "face": "(010)", "cells_in_the_ending": 1, "outer_planes_before_relaxing": "InGa₃N₄, InGa₃N₄ at 1.6 Å", "on_the_relaxed_bare_face": "each element's outermost atom lies at a depth of 0.0 Å for N, 0.1 Å for In and 0.4 Å for Ga", "hse06_gap_eV": 2.19, "r2scan_rvv10_gap_without_spin_orbit_coupling_eV": 1.36, "spin_orbit_coupling_included": true, "bare_ionisation_energy_eV": 6.17, "bare_electron_affinity_eV": 3.99}, "film": {"formula": "Ta", "space_group": "Im-3m", "lattice_lengths_A": [3.294, 3.294, 3.294], "face": "(110)", "cells_in_the_ending": 1, "outer_planes_before_relaxing": "Ta, Ta at 2.3 Å", "note": "The lattice lengths are the unstrained crystal's, and the bare levels the strained film's.", "bare_work_function_eV": 4.94}, "fit": "8 cells of Ta(110) on 1 of InGa₃N₄(010), with [1-1-1] along [001], in 60.5 Å² and 152 atoms; the film is strained by +3.6% and −4.8% in the plane and +0.5% along its normal", "values": {"electron_barrier_eV": 0.27, "hole_barrier_eV": 1.92, "work_of_separation_J_per_m2": 3.35, "shortest_distance_across_A": 1.97, "interface_dipole_eV": 0.68}, "standard_errors": {"electron_barrier_eV": 0.2, "hole_barrier_eV": 0.2, "interface_dipole_eV": 0.2}, "definitions": {"electron_barrier_eV": "The substrate's conduction edge less the Fermi level.", "hole_barrier_eV": "The Fermi level less the substrate's valence edge.", "work_of_separation_J_per_m2": "The energy to part the interface into two relaxed slabs, with the film still strained.", "shortest_distance_across_A": "The shortest distance between an atom of the substrate and one of the film.", "interface_dipole_eV": "How far joining raises the film's levels against the substrate's, from where a common vacuum level puts them.", "standard_errors": "Rough allowances for tied endings, a field in a slab, charge in r²SCAN's bands or a semimetal's gap on the k-mesh. They aren't statistical, and leave out the method's own error."}, "search": ["the learned potential PET-MAD, with D3's dispersion, relaxed 32 placings, and has a work of separation of 3.39 J/m² for this one", "InGa₃N₄ ends, before relaxing and in one cell of its face, in InGa₃N₄, InGa₃N₄ at 1.6 Å", "InGa₃N₄'s indices are on its ordered cell's axes, and its (010) is the (11-20) face of its parent wurtzite"], "other_endings": [], "bonding": "shortest distance across 1.97 Å (Ta–N, the film's atom first); contacts within 1.17 times their covalent radii and 0.7 Å of both atoms' shortest: Ta–N 11.6 per nm² at 1.97–2.60 Å, Ta–Ga 5.0 per nm² at 2.74–3.30 Å, Ta–In 1.7 per nm² at 2.78 Å", "structure": {"cell_A": [[5.677, 0.0, 0.0], [0.051, 10.665, 0.0], [0.0, 0.0, 46.08]], "symbols": "In Ga Ga Ga N N N N In Ga Ga Ga N N N N In Ga Ga Ga N N N N In Ga Ga Ga N N N N In Ga Ga Ga N N N N In Ga Ga Ga N N N N In Ga Ga Ga N N N N In Ga Ga Ga N N N N In Ga Ga Ga N N N N In Ga Ga Ga N N N N In Ga Ga Ga N N N N In Ga Ga Ga N N N N In Ga Ga Ga N N N N In Ga Ga Ga N N N N Ta Ta Ta Ta Ta Ta Ta Ta Ta Ta Ta Ta Ta Ta Ta Ta Ta Ta Ta Ta Ta Ta Ta Ta Ta Ta Ta Ta Ta Ta Ta Ta Ta Ta Ta Ta Ta Ta Ta Ta", "substrate_atoms": 112, "positions_from_the_learned_potential_A": [[2.76, 5.26, 6.77], [1.18, 2.55, 7.07], [2.64, 10.59, 7.04], [1.16, 7.87, 7.12], [2.9, 3.23, 6.83], [0.99, 0.77, 6.61], [2.8, 8.75, 6.96], [0.87, 6.09, 6.77], [5.63, 0.02, 8.29], [3.83, 8.04, 8.43], [5.7, 5.36, 8.36], [3.82, 2.66, 8.41], [5.69, 8.57, 8.48], [3.92, 6.1, 8.32], [0.02, 3.35, 8.42], [3.65, 0.7, 8.43], [2.88, 5.35, 10.02], [0.97, 2.7, 10.08], [2.79, 0.01, 10.07], [0.98, 7.96, 10.09], [2.87, 3.22, 10.06], [1.02, 0.77, 10.0], [2.85, 8.67, 10.08], [0.86, 6.0, 10.04], [0.0, 0.0, 11.68], [3.82, 8.04, 11.68], [5.67, 5.35, 11.68], [3.78, 2.62, 11.68], [0.04, 8.54, 11.68], [3.91, 6.12, 11.68], [5.66, 3.35, 11.68], [3.67, 0.67, 11.68], [2.87, 5.33, 13.31], [0.95, 2.71, 13.31], [2.81, 0.02, 13.31], [0.97, 7.96, 13.31], [2.86, 3.21, 13.31], [1.05, 0.78, 13.31], [2.85, 8.68, 13.31], [0.86, 6.0, 13.31], [0.0, 0.0, 14.94], [3.82, 8.04, 14.94], [5.67, 5.35, 14.94], [3.78, 2.62, 14.94], [0.04, 8.54, 14.94], [3.91, 6.12, 14.94], [5.66, 3.35, 14.94], [3.67, 0.67, 14.94], [2.87, 5.33, 16.57], [0.95, 2.71, 16.57], [2.81, 0.02, 16.57], [0.97, 7.96, 16.57], [2.86, 3.21, 16.57], [1.05, 0.78, 16.57], [2.85, 8.68, 16.57], [0.86, 6.0, 16.57], [0.0, 0.0, 18.2], [3.82, 8.04, 18.2], [5.67, 5.35, 18.2], [3.78, 2.62, 18.2], [0.04, 8.54, 18.2], [3.91, 6.12, 18.2], [5.66, 3.35, 18.2], [3.67, 0.67, 18.2], [2.87, 5.33, 19.84], [0.95, 2.71, 19.84], [2.81, 0.02, 19.84], [0.97, 7.96, 19.84], [2.86, 3.21, 19.84], [1.05, 0.78, 19.84], [2.85, 8.68, 19.84], [0.86, 6.0, 19.84], [0.0, 0.0, 21.47], [3.82, 8.04, 21.47], [5.67, 5.35, 21.47], [3.78, 2.62, 21.47], [0.04, 8.54, 21.47], [3.91, 6.12, 21.47], [5.66, 3.35, 21.47], [3.67, 0.67, 21.47], [2.87, 5.33, 23.1], [0.95, 2.71, 23.1], [2.81, 0.02, 23.1], [0.97, 7.96, 23.1], [2.86, 3.21, 23.1], [1.05, 0.78, 23.1], [2.85, 8.68, 23.1], [0.86, 6.0, 23.1], [0.01, 0.03, 24.75], [3.8, 8.04, 24.69], [5.65, 5.35, 24.71], [3.79, 2.64, 24.71], [5.68, 8.57, 24.66], [3.88, 6.1, 24.78], [5.68, 3.34, 24.73], [3.67, 0.68, 24.77], [2.83, 5.34, 26.44], [0.96, 2.68, 26.36], [2.85, 0.05, 26.42], [0.9, 8.03, 26.28], [2.85, 3.22, 26.34], [1.05, 0.76, 26.45], [2.79, 8.71, 26.28], [0.84, 6.08, 26.33], [0.18, 10.11, 27.92], [3.65, 8.16, 27.91], [5.69, 5.45, 27.92], [3.79, 2.68, 27.95], [0.67, 7.64, 29.3], [3.89, 6.21, 28.03], [5.64, 3.43, 27.83], [3.69, 0.73, 28.17], [1.02, 6.1, 39.47], [5.64, 7.43, 37.26], [1.01, 6.1, 34.89], [5.64, 7.43, 32.65], [1.08, 6.09, 30.43], [1.74, 8.77, 39.47], [0.68, 10.1, 37.26], [1.74, 8.76, 34.89], [0.68, 10.11, 32.53], [1.93, 8.86, 30.27], [2.41, 0.77, 39.47], [1.35, 2.1, 37.26], [2.41, 0.76, 34.89], [1.33, 2.1, 32.47], [2.4, 0.9, 29.84], [3.13, 3.44, 39.47], [2.07, 4.77, 37.26], [3.13, 3.43, 34.89], [2.07, 4.76, 32.66], [3.0, 3.52, 30.45], [3.86, 6.1, 39.47], [2.8, 7.43, 37.26], [3.85, 6.1, 34.89], [2.82, 7.45, 32.54], [3.86, 6.08, 30.04], [4.58, 8.77, 39.47], [3.52, 10.1, 37.26], [4.58, 8.76, 34.89], [3.51, 10.14, 32.48], [4.78, 8.69, 30.31], [5.25, 0.77, 39.47], [4.19, 2.1, 37.26], [5.25, 0.76, 34.89], [4.19, 2.1, 32.52], [5.13, 0.8, 30.24], [0.3, 3.44, 39.47], [4.91, 4.77, 37.26], [0.29, 3.43, 34.89], [4.91, 4.75, 32.55], [0.18, 3.46, 29.86]], "relaxed_positions_A": [[2.76, 5.26, 6.77], [1.18, 2.55, 7.07], [2.64, 10.59, 7.04], [1.16, 7.87, 7.12], [2.9, 3.23, 6.83], [0.99, 0.77, 6.61], [2.8, 8.75, 6.96], [0.87, 6.09, 6.77], [5.63, 0.02, 8.29], [3.83, 8.04, 8.43], [5.7, 5.36, 8.36], [3.82, 2.66, 8.41], [5.69, 8.57, 8.48], [3.92, 6.1, 8.32], [0.02, 3.35, 8.42], [3.65, 0.7, 8.43], [2.88, 5.35, 10.02], [0.97, 2.7, 10.08], [2.79, 0.01, 10.07], [0.98, 7.96, 10.09], [2.87, 3.22, 10.06], [1.02, 0.77, 10.0], [2.85, 8.67, 10.08], [0.86, 6.0, 10.04], [0.0, 0.0, 11.68], [3.82, 8.04, 11.68], [5.67, 5.35, 11.68], [3.78, 2.62, 11.68], [0.04, 8.54, 11.68], [3.91, 6.12, 11.68], [5.66, 3.35, 11.68], [3.67, 0.67, 11.68], [2.87, 5.33, 13.31], [0.95, 2.71, 13.31], [2.81, 0.02, 13.31], [0.97, 7.96, 13.31], [2.86, 3.21, 13.31], [1.05, 0.78, 13.31], [2.85, 8.68, 13.31], [0.86, 6.0, 13.31], [0.0, 0.0, 14.94], [3.82, 8.04, 14.94], [5.67, 5.35, 14.94], [3.78, 2.62, 14.94], [0.04, 8.54, 14.94], [3.91, 6.12, 14.94], [5.66, 3.35, 14.94], [3.67, 0.67, 14.94], [2.87, 5.33, 16.57], [0.95, 2.71, 16.57], [2.81, 0.02, 16.57], [0.97, 7.96, 16.57], [2.86, 3.21, 16.57], [1.05, 0.78, 16.57], [2.85, 8.68, 16.57], [0.86, 6.0, 16.57], [0.0, 0.0, 18.2], [3.82, 8.04, 18.2], [5.67, 5.35, 18.2], [3.78, 2.62, 18.2], [0.04, 8.54, 18.2], [3.91, 6.12, 18.2], [5.66, 3.35, 18.2], [3.67, 0.67, 18.2], [2.87, 5.33, 19.84], [0.95, 2.71, 19.84], [2.81, 0.02, 19.84], [0.97, 7.96, 19.84], [2.86, 3.21, 19.84], [1.05, 0.78, 19.84], [2.85, 8.68, 19.84], [0.86, 6.0, 19.84], [0.0, 0.0, 21.47], [3.82, 8.04, 21.47], [5.67, 5.35, 21.47], [3.78, 2.62, 21.47], [0.04, 8.54, 21.47], [3.91, 6.12, 21.47], [5.66, 3.35, 21.47], [3.67, 0.67, 21.47], [2.87, 5.33, 23.1], [0.95, 2.71, 23.1], [2.81, 0.02, 23.1], [0.97, 7.96, 23.1], [2.86, 3.21, 23.1], [1.05, 0.78, 23.1], [2.85, 8.68, 23.1], [0.86, 6.0, 23.1], [0.0, 0.02, 24.75], [3.8, 8.03, 24.71], [5.66, 5.35, 24.72], [3.78, 2.64, 24.73], [5.68, 8.56, 24.65], [3.89, 6.1, 24.78], [5.67, 3.34, 24.72], [3.67, 0.68, 24.76], [2.84, 5.35, 26.46], [0.96, 2.67, 26.34], [2.83, 0.05, 26.42], [0.88, 8.03, 26.31], [2.83, 3.23, 26.33], [1.04, 0.75, 26.44], [2.79, 8.7, 26.3], [0.85, 6.08, 26.33], [0.13, 10.16, 27.91], [3.69, 8.16, 27.95], [5.71, 5.4, 27.92], [3.74, 2.69, 27.98], [0.98, 7.75, 29.26], [3.91, 6.2, 28.06], [5.62, 3.38, 27.82], [3.58, 0.73, 28.17], [1.07, 6.1, 39.5], [5.68, 7.43, 37.29], [1.06, 6.1, 34.92], [5.73, 7.42, 32.68], [1.12, 6.13, 30.37], [1.79, 8.77, 39.5], [0.73, 10.1, 37.29], [1.79, 8.76, 34.92], [0.78, 10.12, 32.55], [2.19, 8.93, 30.33], [2.46, 0.77, 39.5], [1.4, 2.1, 37.29], [2.46, 0.76, 34.92], [1.33, 2.14, 32.49], [2.33, 1.02, 29.85], [3.18, 3.44, 39.5], [2.12, 4.77, 37.29], [3.18, 3.43, 34.92], [2.11, 4.78, 32.68], [3.02, 3.56, 30.48], [3.91, 6.1, 39.5], [2.85, 7.43, 37.29], [3.9, 6.1, 34.92], [2.92, 7.45, 32.58], [3.97, 6.05, 30.08], [4.63, 8.77, 39.5], [3.57, 10.1, 37.29], [4.62, 8.76, 34.92], [3.61, 10.14, 32.49], [5.02, 8.61, 30.3], [5.3, 0.77, 39.5], [4.24, 2.1, 37.29], [5.3, 0.76, 34.92], [4.19, 2.12, 32.56], [5.07, 0.75, 30.29], [0.35, 3.44, 39.5], [4.96, 4.77, 37.29], [0.34, 3.43, 34.92], [4.97, 4.74, 32.56], [0.2, 3.41, 29.84]], "largest_force_eV_per_A": 0.038}, "notes_on_the_results": {"warnings": ["The Fermi level has reached r²SCAN's own conduction band, whose carriers hold it back, so the barriers are less sure. The edges are read just behind the relaxed atoms.", "The joined cell has rearranged, moving an atom of N in InGa₃N₄ by 1.8 Å, and another search could end elsewhere.", "The crystals have begun to react or mix, and the values include that. These atoms have lost at least half of their shortest bonds to their own crystal, and are bonded to the other: 1 N of InGa₃N₄ (from Ga to Ta)."]}, "run_times": ["structure search with the learned potential PET-MAD and D3 (152 atoms): 348 s on 16 vCPUs (AMD EPYC).", "r²SCAN+rVV10 potentials and edges of a bulk crystal in our DFT code (8 atoms): 13 s on 16 vCPUs (AMD EPYC).", "HSE06 band edges of a bulk crystal in our DFT code (8 atoms): 9 s on 16 vCPUs (Intel Xeon).", "r²SCAN+rVV10 relaxation of a slab in our DFT code, 3 runs (40 to 152 atoms): 66 to 1,262 s each on 16 vCPUs (AMD EPYC, Intel Xeon).", "r²SCAN+rVV10 single point of a slab in our DFT code (152 atoms): 297 s on 60 vCPUs (Intel Xeon).", "r²SCAN+rVV10 single point of a slab in our DFT code, 2 runs (40 to 112 atoms): 170 to 255 s each on 16 vCPUs (AMD EPYC, Intel Xeon)."]}